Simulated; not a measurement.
{"formula": "Fr2UTe4", "space_group": "I4/mmm", "property": "band gap", "method": {"name": "HSE06, without phonons or spin–orbit coupling", "program": "dft"}, "notes": ["HSE06 exaggerates a metal's splitting of the spins, and can make a half-metal of one that really has no such gap, or no moments.", "The calculation keeps the crystal's symmetry, so it could miss a gap that needs orbitals or charges to order, or atoms to pair.", "The remaining notes are on the crystal's structure and ground state.", "Nearly all the compounds of Fr from which the hull is built are copies of like elements' compounds, so a missing competing phase is likelier than usual.", "A partly filled 5f shell has several states in r²SCAN, and a calculation can end in one that is up to 0.1 eV per atom above the lowest, with another gap and another ranking of the magnetic orders. In our tests, r²SCAN's volumes for metals with moments on uranium ran from 4% too small to 7% too large.", "DFT can miss strong correlation in the 5f bands of uranium, so the real states at the Fermi level may be quite different.", "r²SCAN+rVV10 can give a metal moments that are too large, or that the real one lacks, and can choose the wrong order."], "caution": "Some of these results are doubtful; see the notes after them.", "values": {"band_gap_eV": 0.0, "gap_of_one_spin_eV": 1.69}, "structure": {"cell": {"a": 5.879, "c": 19.243}, "sites": [["Fr", "4e", 0, 0, 0.3533], ["U", "2a", 0, 0, 0], ["Te", "4c", 0, 0.5, 0], ["Te", "4e", 0, 0, 0.1497]], "relaxed_in": "r²SCAN+rVV10", "starting_structure": "a guess, made by putting other elements into another crystal's structure, with its cell estimated from like compounds, by learned potentials and a fit to DFT's volumes"}, "ground_state": {"method": "r²SCAN+rVV10", "program": "dft", "energy_above_hull_meV_per_atom": 102, "band_gap_eV": 0.0, "band_gap_with_spin_orbit_eV": 0.0, "magnetic_order": "ferrimagnetic", "kind_of_order_is_decided_in_this_method": false}, "notes_on_the_results": {"notes": ["The valence and conduction bands overlap, by at least 0.45 eV.", "It is a half-metal in HSE06: the spin of the negative moments has a gap of 1.69 eV, with the Fermi level about 0.3 eV above the gap's lower edge.", "HSE06's state is the lower of two that were found with the d or f orbitals filled differently, by 56 meV per atom.", "In r²SCAN+rVV10 it is a half-metal too.", "The remaining notes are on the crystal's structure and ground state.", "The ground state's moments on uranium are the spins alone, without the orbital moments that spin–orbit coupling brings. The real moments on uranium, and their order, may be quite different, and in many such metals they vanish.", "The magnetic order is undecided, since the lowest states are too close to rank with confidence.", "The ground state's bands, in r²SCAN+rVV10, touch or overlap only slightly, and that functional can close a real gap.", "Spin–orbit coupling takes the ground state's density of states at the Fermi level from 0.18 to 0.10 per eV per atom."], "on_the_method": {"known_error": "In our tests HSE06 and r²SCAN disagreed on which magnets are half-metals, as on Co₂MnSi and Co₂FeSi, and we have no test of one spin's gap against measurement."}}, "run_times": {"this_property": ["HSE06 single point with band energies, 2 runs (7 atoms, 32 k-points, bands at 8 k-points, spin-polarised): 9.1 to 12 min each on 32 vCPUs (Intel Xeon).", "PBEsol+U single point, 3 runs (7 atoms, 9 k-points, spin-polarised): 11 to 18 s each on 4 vCPUs (Intel Xeon), summing to 41 s.", "PBEsol+U search for the lowest filling of the orbitals (7 atoms, 9 k-points, spin-polarised, light settings): 3.7 min on 4 vCPUs (Intel Xeon).", "Together these used 12 vCPU-hours."]}}